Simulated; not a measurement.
{"material": "P-4m2 AlGaAs₂(100) [zincblende (110)] on Cmcm Ca₃VN₃(001)", "family": "junctions of semiconductors and insulators", "design": {"substrate": "Ca3VN3", "film": "AlGaAs2", "fit": 1}, "method": "One abrupt interface between two stoichiometric slabs in vacuum, at 0 K, with the film strained to the substrate. Indices are on the axes of each space group's standard setting. Each crystal was relaxed beforehand in r²SCAN+rVV10 in VASP. The learned potential PET-MAD ranked its faces and endings, and with D3 chose the arrangement, and but for magnetic metals and some other magnets set the film's thinning and inner displacements and each slab's far face, which DFT holds as they are. r²SCAN+rVV10 in our DFT code (PAW, 480 eV, dipole correction) relaxed up to 6 Å on each side of the interface, and the same atoms of each slab alone, for up to three pairs of endings. The values are those of the pair with the highest work of separation less the cost of its two cuts, which is the potential's less what the bare slabs gain in DFT. Band edges are those of the unstrained bulk crystals in HSE06, plus any spin–orbit shift from r²SCAN in VASP, lined up by the atoms' potentials in each slab's middle, and followed to the interface along any field there.", "check_against_measurements": {"summary": "The valence offsets were compared with published measurements on 103 pairs, whatever face was measured, and the conduction offsets on 40, many of them derived from measured gaps. They were 0.91 and 0.93 eV off (root mean square). Half of the valence offsets were within 0.38 eV, but 19 missed by over 1 eV, and the worst by 3.9 eV. Sorted afterwards, those with a face that is said to be made neutral by a partly filled plane, or with a warning of a field, did no better than predicting no change, and those with a gap of over 6 eV were about 1.2 eV off. The work and the dipole are unchecked. About a fifth of the library was added after this comparison: most of its magnets, ordered alloys and semimetals, every crystal of over 24 atoms, and those with Pr, Nd or a noble gas.", "properties": {"valence offset": {"bar": "missed, with a mean error in a change of 0.92 eV, against a bar of 0.35 and 1.76 for predicting no change", "least_change_taken_as_resolved": "0.95 eV"}, "conduction offset": {"bar": "missed, with a mean error in a change of 0.70 eV, against a bar of 0.35 and 1.42 for predicting no change", "least_change_taken_as_resolved": "0.95 eV"}}}, "warnings": ["Under this face, AlGaAs₂'s ordered cell has planes with unlike shares of Ga and Al, where a random alloy's are alike. So its bare levels and the values belong to this ordering and ending, and needn't be the alloy's.", "AlGaAs₂ is a small ordered cell, which stands for a crystal whose mixed atoms are usually disordered. Its gap and band edges may differ from a random one's by a few tenths of an eV.", "Nothing tests how far the two crystals would react in time, or whether this interface could be grown. Other faces, endings or oxygen contents can give very different values."], "caution": "Some of these results are doubtful; see the notes after them.", "substrate": {"formula": "Ca3VN3", "space_group": "Cmcm", "lattice_lengths_A": [8.495, 10.317, 5.046], "face": "(001)", "cells_in_the_ending": 1, "outer_planes_before_relaxing": "Ca₃VN₃, Ca₃VN₃ at 2.5 Å", "on_the_relaxed_bare_face": "each element's outermost atom lies at a depth of 0.0 Å for V, 0.0 Å for Ca and 0.1 Å for N", "hse06_gap_eV": 1.91, "r2scan_rvv10_gap_without_spin_orbit_coupling_eV": 1.05, "spin_orbit_coupling_included": false, "bare_ionisation_energy_eV": 4.07, "bare_electron_affinity_eV": 2.16}, "film": {"formula": "AlGaAs2", "space_group": "P-4m2", "lattice_lengths_A": [3.996, 3.996, 5.672], "face": "(100)", "cells_in_the_ending": 1, "outer_planes_before_relaxing": "AlAs, GaAs at 2.0 Å", "on_the_relaxed_bare_face": "each element's outermost atom lies at a depth of 0.0 Å for As, 0.7 Å for Al and 2.2 Å for Ga", "note": "The lattice lengths are the unstrained crystal's, and the bare levels the strained film's.", "hse06_gap_eV": 1.75, "r2scan_rvv10_gap_without_spin_orbit_coupling_eV": 1.46, "spin_orbit_coupling_included": true, "bare_ionisation_energy_eV": 5.35, "bare_electron_affinity_eV": 3.6}, "fit": "4 cells of AlGaAs₂(100) on 2 of Ca₃VN₃(001), with [01-1] along [1-10], in 87.7 Å² and 222 atoms; the film is strained by +0.9% and −4.1% in the plane and +1.5% along its normal", "values": {"valence_offset_eV": 0.49, "conduction_offset_eV": 0.33, "work_of_separation_J_per_m2": 1.41, "shortest_distance_across_A": 1.86, "interface_dipole_eV": 1.77, "alignment": "staggered (type II), with the lower conduction edge in Ca₃VN₃ and the higher valence edge in AlGaAs₂"}, "standard_errors": {}, "definitions": {"valence_offset_eV": "The film's valence edge less the substrate's.", "conduction_offset_eV": "The film's conduction edge less the substrate's.", "work_of_separation_J_per_m2": "The energy to part the interface into two relaxed slabs, with the film still strained.", "shortest_distance_across_A": "The shortest distance between an atom of the substrate and one of the film.", "interface_dipole_eV": "How far joining raises the film's levels against the substrate's, from where a common vacuum level puts them."}, "search": ["the learned potential PET-MAD, with D3's dispersion, relaxed 32 placings of 2 pairs of endings, and has a work of separation of 1.51 J/m² for this one", "Ca₃VN₃ ends, before relaxing and in one cell of its face, in Ca₃VN₃, Ca₃VN₃ at 2.5 Å", "AlGaAs₂ ends, before relaxing and in one cell of its face, in AlAs, GaAs at 2.0 Å", "AlGaAs₂'s indices are on its ordered cell's axes, and its (100) is the (110) face of its parent zincblende"], "other_endings": ["in the same DFT with AlGaAs₂ ending in GaAs, AlAs at 2.0 Å, which ranks 0.19 J/m² behind: valence offset +0.35 eV, conduction offset +0.20 eV, dipole +1.76 eV and work of separation 1.23 J/m², with a bare ionisation energy of 5.47 eV for AlGaAs₂ and Ga–N nearest across (its joined cell's furthest atom, of Ga, moved 0.76 Å; less sure, for states deep in a bare slab's gap)"], "bonding": "shortest distance across 1.86 Å (Al–N, the film's atom first); contacts within 1.17 times their covalent radii and 0.7 Å of both atoms' shortest: Al–N 3.4 per nm² at 1.86–1.90 Å, As–V 2.3 per nm² at 2.67–2.83 Å, As–Ca 9.1 per nm² at 2.89–3.36 Å, Al–Ca 2.3 per nm² at 2.98–3.12 Å", "structure": {"cell_A": [[6.682, 0.0, 0.0], [-2.565, 13.117, 0.0], [0.0, 0.0, 60.48]], "symbols": "Ca Ca Ca V N N N Ca Ca Ca V N N N Ca Ca Ca V N N N Ca Ca Ca V N N N Ca Ca Ca V N N N Ca Ca Ca V N N N Ca Ca Ca V N N N Ca Ca Ca V N N N Ca Ca Ca V N N N Ca Ca Ca V N N N Ca Ca Ca V N N N Ca Ca Ca V N N N Ca Ca Ca V N N N Ca Ca Ca V N N N Ca Ca Ca V N N N Ca Ca Ca V N N N Ca Ca Ca V N N N Ca Ca Ca V N N N Ga As Al As Ga As Al As Ga As Al As Ga As Al As Ga As Al As Ga As Al As Ga As Al As Ga As Al As Ga As Al As Ga As Al As Ga As Al As Ga As Al As Ga As Al As Ga As Al As Ga As Al As Ga As Al As Ga As Al As Ga As Al As Ga As Al As Ga As Al As Ga As Al As Ga As Al As Ga As Al As Ga As Al As", "substrate_atoms": 126, "positions_from_the_learned_potential_A": [[-0.47, 5.9, 7.72], [0.59, 2.57, 7.82], [2.99, 5.48, 7.82], [4.24, 2.01, 7.76], [5.64, 0.85, 7.86], [2.62, 1.21, 7.8], [4.72, 3.75, 7.81], [5.8, 0.73, 10.26], [4.77, 3.93, 10.24], [2.46, 1.13, 10.24], [1.12, 4.58, 10.2], [-0.28, 5.74, 10.2], [2.74, 5.37, 10.24], [0.66, 2.84, 10.24], [-0.42, 5.85, 12.72], [0.63, 2.64, 12.72], [2.93, 5.44, 12.72], [4.27, 1.99, 12.72], [5.67, 0.83, 12.72], [2.65, 1.19, 12.72], [4.74, 3.73, 12.72], [5.82, 0.71, 15.24], [4.77, 3.92, 15.24], [2.47, 1.12, 15.24], [1.13, 4.57, 15.24], [-0.27, 5.72, 15.24], [2.75, 5.36, 15.24], [0.66, 2.83, 15.24], [-0.42, 5.85, 17.77], [0.63, 2.64, 17.77], [2.93, 5.44, 17.77], [4.27, 1.99, 17.77], [5.67, 0.83, 17.77], [2.65, 1.19, 17.77], [4.74, 3.73, 17.77], [5.82, 0.71, 20.29], [4.77, 3.92, 20.29], [2.47, 1.12, 20.29], [1.13, 4.57, 20.29], [-0.27, 5.72, 20.29], [2.75, 5.36, 20.29], [0.66, 2.83, 20.29], [-0.42, 5.85, 22.81], [0.63, 2.64, 22.81], [2.93, 5.44, 22.81], [4.27, 1.99, 22.81], [5.67, 0.83, 22.81], [2.65, 1.19, 22.81], [4.74, 3.73, 22.81], [5.89, 0.75, 25.21], [4.74, 3.98, 25.21], [2.52, 1.05, 25.22], [1.16, 4.59, 25.35], [-0.29, 5.72, 25.39], [2.76, 5.41, 25.43], [0.82, 2.81, 25.28], [-0.62, 5.63, 27.82], [0.83, 2.53, 27.62], [2.91, 5.26, 27.94], [4.63, 2.06, 28.26], [5.64, 0.86, 27.46], [2.91, 1.33, 28.26], [4.83, 3.59, 27.48], [-1.75, 12.45, 7.72], [-0.69, 9.13, 7.82], [1.7, 12.04, 7.82], [2.96, 8.56, 7.76], [4.36, 7.41, 7.86], [1.33, 7.77, 7.8], [3.43, 10.31, 7.81], [4.52, 7.29, 10.26], [3.49, 10.49, 10.24], [1.18, 7.68, 10.24], [-0.16, 11.14, 10.2], [-1.56, 12.29, 10.2], [1.45, 11.92, 10.24], [-0.62, 9.4, 10.24], [-1.7, 12.41, 12.72], [-0.66, 9.19, 12.72], [1.65, 12.0, 12.72], [2.99, 8.54, 12.72], [4.39, 7.39, 12.72], [1.36, 7.75, 12.72], [3.45, 10.29, 12.72], [4.54, 7.27, 15.24], [3.49, 10.48, 15.24], [1.18, 7.68, 15.24], [-0.15, 11.13, 15.24], [-1.55, 12.28, 15.24], [1.47, 11.92, 15.24], [-0.62, 9.38, 15.24], [-1.7, 12.41, 17.77], [-0.66, 9.19, 17.77], [1.65, 12.0, 17.77], [2.99, 8.54, 17.77], [4.39, 7.39, 17.77], [1.36, 7.75, 17.77], [3.45, 10.29, 17.77], [4.54, 7.27, 20.29], [3.49, 10.48, 20.29], [1.18, 7.68, 20.29], [-0.15, 11.13, 20.29], [-1.55, 12.28, 20.29], [1.47, 11.92, 20.29], [-0.62, 9.38, 20.29], [-1.7, 12.41, 22.81], [-0.66, 9.19, 22.81], [1.65, 12.0, 22.81], [2.99, 8.54, 22.81], [4.39, 7.39, 22.81], [1.36, 7.75, 22.81], [3.45, 10.29, 22.81], [4.49, 7.4, 25.42], [3.34, 10.48, 25.31], [1.17, 7.62, 25.15], [-0.22, 11.11, 25.39], [-1.61, 12.27, 25.38], [1.38, 11.96, 25.32], [-0.59, 9.34, 25.45], [-1.99, 12.34, 28.06], [0.0, 9.19, 27.89], [1.48, 12.29, 27.69], [3.32, 8.84, 28.17], [4.88, 7.78, 28.33], [2.66, 8.52, 26.65], [3.16, 10.66, 28.46], [5.48, 0.58, 52.06], [1.08, 4.83, 52.76], [0.18, 4.11, 50.58], [0.22, 1.67, 50.44], [5.81, 0.82, 48.42], [1.21, 4.92, 48.47], [0.17, 4.11, 46.42], [0.22, 1.67, 46.42], [5.82, 0.84, 44.39], [1.23, 4.95, 44.39], [0.17, 4.11, 42.36], [0.22, 1.67, 42.36], [5.82, 0.84, 40.33], [1.23, 4.95, 40.33], [0.17, 4.11, 38.31], [0.22, 1.67, 38.31], [5.82, 0.84, 36.28], [1.23, 4.95, 36.28], [0.17, 4.08, 34.3], [0.18, 1.64, 34.24], [5.72, 0.82, 32.26], [1.3, 4.93, 32.33], [0.44, 4.21, 30.2], [-0.02, 1.72, 30.23], [3.17, 3.86, 52.06], [-1.23, 8.11, 52.76], [4.55, 7.39, 50.58], [4.59, 4.95, 50.44], [3.5, 4.1, 48.42], [-1.1, 8.2, 48.47], [4.54, 7.39, 46.42], [4.59, 4.95, 46.42], [3.5, 4.12, 44.39], [-1.08, 8.23, 44.39], [4.54, 7.39, 42.36], [4.59, 4.95, 42.36], [3.5, 4.12, 40.33], [-1.08, 8.23, 40.33], [4.54, 7.39, 38.31], [4.59, 4.95, 38.31], [3.5, 4.12, 36.28], [-1.08, 8.23, 36.28], [4.55, 7.42, 34.23], [4.63, 4.98, 34.31], [3.58, 4.16, 32.31], [-1.12, 8.27, 32.15], [4.51, 7.31, 30.15], [4.66, 4.89, 30.29], [0.86, 7.14, 52.06], [3.14, 11.39, 52.76], [2.24, 10.67, 50.58], [2.28, 8.22, 50.44], [1.19, 7.37, 48.42], [3.27, 11.48, 48.47], [2.23, 10.67, 46.42], [2.28, 8.22, 46.42], [1.19, 7.4, 44.39], [3.29, 11.51, 44.39], [2.23, 10.67, 42.36], [2.28, 8.22, 42.36], [1.19, 7.4, 40.33], [3.29, 11.51, 40.33], [2.23, 10.67, 38.31], [2.28, 8.22, 38.31], [1.19, 7.4, 36.28], [3.29, 11.51, 36.28], [2.25, 10.7, 34.24], [2.29, 8.26, 34.25], [1.12, 7.33, 32.34], [3.34, 11.47, 32.17], [2.33, 10.51, 30.16], [1.98, 7.95, 30.02], [-1.46, 10.42, 52.06], [3.39, 1.55, 52.76], [2.49, 0.84, 50.58], [-0.03, 11.5, 50.44], [-1.13, 10.65, 48.42], [3.52, 1.64, 48.47], [2.48, 0.83, 46.42], [-0.03, 11.5, 46.42], [-1.12, 10.68, 44.39], [3.54, 1.68, 44.39], [2.48, 0.83, 42.36], [-0.03, 11.5, 42.36], [-1.12, 10.68, 40.33], [3.54, 1.68, 40.33], [2.48, 0.83, 38.31], [-0.03, 11.5, 38.31], [-1.12, 10.68, 36.28], [3.54, 1.68, 36.28], [2.46, 0.85, 34.24], [-0.01, 11.53, 34.24], [-1.03, 10.72, 32.19], [3.45, 1.69, 32.16], [2.41, 0.92, 30.04], [0.0, 11.45, 30.06]], "relaxed_positions_A": [[-0.47, 5.9, 7.72], [0.59, 2.57, 7.82], [2.99, 5.48, 7.82], [4.24, 2.01, 7.76], [5.64, 0.85, 7.86], [2.62, 1.21, 7.8], [4.72, 3.75, 7.81], [5.8, 0.73, 10.26], [4.77, 3.93, 10.24], [2.46, 1.13, 10.24], [1.12, 4.58, 10.2], [-0.28, 5.74, 10.2], [2.74, 5.37, 10.24], [0.66, 2.84, 10.24], [-0.42, 5.85, 12.72], [0.63, 2.64, 12.72], [2.93, 5.44, 12.72], [4.27, 1.99, 12.72], [5.67, 0.83, 12.72], [2.65, 1.19, 12.72], [4.74, 3.73, 12.72], [5.82, 0.71, 15.24], [4.77, 3.92, 15.24], [2.47, 1.12, 15.24], [1.13, 4.57, 15.24], [-0.27, 5.72, 15.24], [2.75, 5.36, 15.24], [0.66, 2.83, 15.24], [-0.42, 5.85, 17.77], [0.63, 2.64, 17.77], [2.93, 5.44, 17.77], [4.27, 1.99, 17.77], [5.67, 0.83, 17.77], [2.65, 1.19, 17.77], [4.74, 3.73, 17.77], [5.82, 0.71, 20.29], [4.77, 3.92, 20.29], [2.47, 1.12, 20.29], [1.13, 4.57, 20.29], [-0.27, 5.72, 20.29], [2.75, 5.36, 20.29], [0.66, 2.83, 20.29], [-0.42, 5.85, 22.81], [0.63, 2.64, 22.81], [2.93, 5.44, 22.81], [4.27, 1.99, 22.81], [5.67, 0.83, 22.81], [2.65, 1.19, 22.81], [4.74, 3.73, 22.81], [5.89, 0.74, 25.28], [4.75, 3.99, 25.26], [2.53, 1.05, 25.24], [1.17, 4.58, 25.38], [-0.25, 5.71, 25.45], [2.77, 5.39, 25.46], [0.83, 2.79, 25.33], [-0.62, 5.58, 27.95], [0.86, 2.48, 27.72], [2.92, 5.27, 28.04], [4.61, 2.05, 28.34], [5.6, 0.85, 27.54], [2.91, 1.32, 28.42], [4.77, 3.56, 27.53], [-1.75, 12.45, 7.72], [-0.69, 9.13, 7.82], [1.7, 12.04, 7.82], [2.96, 8.56, 7.76], [4.36, 7.41, 7.86], [1.33, 7.77, 7.8], [3.43, 10.31, 7.81], [4.52, 7.29, 10.26], [3.49, 10.49, 10.24], [1.18, 7.68, 10.24], [-0.16, 11.14, 10.2], [-1.56, 12.29, 10.2], [1.45, 11.92, 10.24], [-0.62, 9.4, 10.24], [-1.7, 12.41, 12.72], [-0.66, 9.19, 12.72], [1.65, 12.0, 12.72], [2.99, 8.54, 12.72], [4.39, 7.39, 12.72], [1.36, 7.75, 12.72], [3.45, 10.29, 12.72], [4.54, 7.27, 15.24], [3.49, 10.48, 15.24], [1.18, 7.68, 15.24], [-0.15, 11.13, 15.24], [-1.55, 12.28, 15.24], [1.47, 11.92, 15.24], [-0.62, 9.38, 15.24], [-1.7, 12.41, 17.77], [-0.66, 9.19, 17.77], [1.65, 12.0, 17.77], [2.99, 8.54, 17.77], [4.39, 7.39, 17.77], [1.36, 7.75, 17.77], [3.45, 10.29, 17.77], [4.54, 7.27, 20.29], [3.49, 10.48, 20.29], [1.18, 7.68, 20.29], [-0.15, 11.13, 20.29], [-1.55, 12.28, 20.29], [1.47, 11.92, 20.29], [-0.62, 9.38, 20.29], [-1.7, 12.41, 22.81], [-0.66, 9.19, 22.81], [1.65, 12.0, 22.81], [2.99, 8.54, 22.81], [4.39, 7.39, 22.81], [1.36, 7.75, 22.81], [3.45, 10.29, 22.81], [4.57, 7.42, 25.53], [3.37, 10.53, 25.29], [1.24, 7.64, 25.21], [-0.19, 11.13, 25.41], [-1.59, 12.28, 25.36], [1.39, 12.02, 25.34], [-0.49, 9.36, 25.42], [-2.12, 12.21, 28.17], [-0.18, 9.13, 28.02], [1.39, 12.28, 27.8], [3.32, 8.89, 28.07], [4.76, 7.55, 28.34], [2.83, 8.64, 26.47], [2.94, 10.66, 28.55], [5.38, 0.47, 52.15], [0.98, 4.72, 52.85], [0.08, 4.0, 50.68], [0.12, 1.55, 50.54], [5.71, 0.7, 48.52], [1.11, 4.8, 48.57], [0.07, 4.0, 46.52], [0.12, 1.55, 46.52], [5.72, 0.73, 44.49], [1.13, 4.84, 44.49], [0.07, 4.0, 42.46], [0.12, 1.55, 42.46], [5.72, 0.73, 40.43], [1.13, 4.84, 40.43], [0.07, 4.0, 38.4], [0.12, 1.55, 38.4], [5.72, 0.73, 36.38], [1.13, 4.84, 36.38], [0.08, 3.98, 34.38], [0.07, 1.53, 34.33], [5.62, 0.69, 32.34], [1.22, 4.85, 32.45], [0.35, 4.1, 30.34], [-0.09, 1.62, 30.31], [3.07, 3.75, 52.15], [-1.33, 8.0, 52.85], [4.45, 7.28, 50.68], [4.49, 4.83, 50.54], [3.4, 3.98, 48.52], [-1.2, 8.08, 48.57], [4.44, 7.28, 46.52], [4.49, 4.83, 46.52], [3.4, 4.01, 44.49], [-1.18, 8.12, 44.49], [4.44, 7.28, 42.46], [4.49, 4.83, 42.46], [3.4, 4.01, 40.43], [-1.18, 8.12, 40.43], [4.44, 7.28, 38.4], [4.49, 4.83, 38.4], [3.4, 4.01, 36.38], [-1.18, 8.12, 36.38], [4.45, 7.33, 34.3], [4.54, 4.88, 34.42], [3.49, 4.05, 32.42], [-1.22, 8.13, 32.19], [4.36, 7.21, 30.16], [4.59, 4.77, 30.42], [0.76, 7.02, 52.15], [3.04, 11.28, 52.85], [2.14, 10.56, 50.68], [2.18, 8.11, 50.54], [1.09, 7.26, 48.52], [3.17, 11.36, 48.57], [2.13, 10.55, 46.52], [2.18, 8.11, 46.52], [1.09, 7.29, 44.49], [3.19, 11.4, 44.49], [2.13, 10.55, 42.46], [2.18, 8.11, 42.46], [1.09, 7.29, 40.43], [3.19, 11.4, 40.43], [2.13, 10.55, 38.4], [2.18, 8.11, 38.4], [1.09, 7.29, 36.38], [3.19, 11.4, 36.38], [2.15, 10.57, 34.33], [2.17, 8.14, 34.35], [1.09, 7.28, 32.34], [3.19, 11.34, 32.24], [2.17, 10.37, 30.22], [1.88, 7.85, 30.06], [-1.56, 10.3, 52.15], [3.29, 1.44, 52.85], [2.39, 0.72, 50.68], [-0.13, 11.39, 50.54], [-1.22, 10.54, 48.52], [3.42, 1.53, 48.57], [2.39, 0.72, 46.52], [-0.13, 11.39, 46.52], [-1.22, 10.57, 44.49], [3.44, 1.56, 44.49], [2.39, 0.72, 42.46], [-0.13, 11.39, 42.46], [-1.22, 10.57, 40.43], [3.44, 1.56, 40.43], [2.39, 0.72, 38.4], [-0.13, 11.39, 38.4], [-1.22, 10.57, 36.38], [3.44, 1.56, 36.38], [2.36, 0.73, 34.33], [-0.13, 11.4, 34.33], [-1.18, 10.58, 32.28], [3.36, 1.59, 32.27], [2.33, 0.83, 30.15], [-0.12, 11.39, 30.18]], "largest_force_eV_per_A": 0.069}, "notes_on_the_results": {"warnings": ["The slab of Ca₃VN₃ carries a field, by which its levels are put 0.18 eV lower at the interface than in its middle. The values are less sure for that.", "Alone, the slab of Ca₃VN₃ has states deep in its gap, as a face that isn't fully reconstructed does. Its bare levels, the dipole and the work may therefore be far from a real surface's, and so may the line-up where the crystals hardly bond.", "The joined cell has rearranged, moving an atom of N in Ca₃VN₃ by 2.2 Å, and another search could end elsewhere.", "The crystals have begun to react or mix, and the values include that. These atoms have lost at least half of their shortest bonds to their own crystal, and are bonded to the other: 1 Ca of Ca₃VN₃ (from N to As)."]}, "run_times": ["structure search with the learned potential PET-MAD and D3 (222 atoms): 495 s on 16 vCPUs (AMD EPYC).", "r²SCAN+rVV10 potentials and edges of a bulk crystal in our DFT code, 2 runs (4 to 14 atoms): 5 to 7 s each on 16 vCPUs (AMD EPYC, Intel Xeon).", "HSE06 band edges of a bulk crystal in our DFT code, 2 runs (4 to 14 atoms): 9 to 10 s each on 16 vCPUs (AMD EPYC).", "r²SCAN+rVV10 relaxation of a slab in our DFT code, 6 runs (96 to 222 atoms): 258 to 4,251 s each on 16 vCPUs (Intel Xeon).", "r²SCAN+rVV10 single point of a slab in our DFT code, 4 runs (96 to 222 atoms): 110 to 845 s each on 16 vCPUs (Intel Xeon).", "r²SCAN+rVV10 relaxation of a slab in our DFT code (126 atoms): 2,299 s on 16 vCPUs (Intel Xeon).", "r²SCAN+rVV10 single point of a slab in our DFT code (126 atoms): 448 s on 16 vCPUs (Intel Xeon)."]}